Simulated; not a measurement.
{"material": "F-43m CdTe(111)B on P-42₁m BaTe₃(100)", "family": "junctions of semiconductors and insulators", "design": {"substrate": "BaTe3", "film": "CdTe", "fit": 1}, "method": "One abrupt interface between two stoichiometric slabs in vacuum, at 0 K, with the film strained to the substrate. Indices are on the axes of each space group's standard setting. Each crystal was relaxed beforehand in r²SCAN+rVV10 in VASP. The learned potential PET-MAD ranked its faces and endings, and with D3 chose the arrangement, and but for magnetic metals and some other magnets set the film's thinning and inner displacements and each slab's far face, which DFT holds as they are. r²SCAN+rVV10 in our DFT code (PAW, 480 eV, dipole correction) relaxed up to 6 Å on each side of the interface, and the same atoms of each slab alone, for up to three pairs of endings. The values are those of the pair whose joined cell has the lowest energy in that DFT, once their unlike far faces are allowed for. The joined cells have the same atoms, and what one far face costs more than another is taken from single points of the same method, on slabs as wide as one repeat of the ending, which have those far faces, as the potential relaxed them, under the same top. Band edges are those of the unstrained bulk crystals in HSE06, plus any spin–orbit shift, lined up by the atoms' potentials in each slab's middle, and followed to the interface along any field there. The spin–orbit shifts of BaTe₃ and CdTe are from r²SCAN in VASP.", "check_against_measurements": {"summary": "The valence offsets were compared with published measurements on 103 pairs, whatever face was measured, and the conduction offsets on 40, many of them derived from measured gaps. They were 0.91 and 0.93 eV off (root mean square). Half of the valence offsets were within 0.38 eV, but 19 missed by over 1 eV, and the worst by 3.9 eV. Sorted afterwards, those with a face that is said to be made neutral by a partly filled plane, or with a warning of a field, did no better than predicting no change, and those with a gap of over 6 eV were about 1.2 eV off. The work and the dipole are unchecked. About a fifth of the library was added after this comparison: most of its magnets, ordered alloys and semimetals, every crystal of over 24 atoms, and those with Pr, Nd or a noble gas.", "properties": {"valence offset": {"bar": "missed, with a mean error in a change of 0.92 eV, against a bar of 0.35 and 1.76 for predicting no change", "least_change_taken_as_resolved": "0.95 eV"}, "conduction offset": {"bar": "missed, with a mean error in a change of 0.70 eV, against a bar of 0.35 and 1.42 for predicting no change", "least_change_taken_as_resolved": "0.95 eV"}}}, "known_limit": "Our DFT code often warns that a k-mesh, which is shifted off Γ, lacks the crystal's symmetry. For 107 bulk crystals with that warning, the HSE06 gaps were within 0.1 eV of VASP's. Its effect on the slabs is untested.", "warnings": ["Nothing tests how far the two crystals would react in time, or whether this interface could be grown. Other faces, endings or oxygen contents can give very different values."], "caution": "Some of these results are doubtful; see the notes after them.", "substrate": {"formula": "BaTe3", "space_group": "P-42_1m", "lattice_lengths_A": [7.971, 7.971, 4.426], "face": "(100)", "cells_in_the_ending": 1, "outer_planes_before_relaxing": "Te, BaTe at 1.6 Å", "on_the_relaxed_bare_face": "each element's outermost atom lies at a depth of 0.0 Å for Te and 2.0 Å for Ba", "hse06_gap_eV": 1.37, "r2scan_rvv10_gap_without_spin_orbit_coupling_eV": 1.07, "spin_orbit_coupling_included": true, "bare_ionisation_energy_eV": 5.68, "bare_electron_affinity_eV": 4.31}, "film": {"formula": "CdTe", "space_group": "F-43m", "lattice_lengths_A": [6.527, 6.527, 6.527], "face": "(111)B", "cells_in_the_ending": 4, "outer_planes_before_relaxing": "Te₃, Cd₄ at 0.9 Å", "on_the_relaxed_bare_face": "each element's outermost atom lies at a depth of 0.0 Å for Te and 1.3 Å for Cd", "note": "The lattice lengths are the unstrained crystal's, and the bare levels the strained film's.", "hse06_gap_eV": 1.29, "r2scan_rvv10_gap_without_spin_orbit_coupling_eV": 1.17, "spin_orbit_coupling_included": true, "bare_ionisation_energy_eV": 5.94, "bare_electron_affinity_eV": 4.65}, "fit": "4 cells of CdTe(111)B on 2 of BaTe₃(100), in 70.6 Å² and 96 atoms; the film is strained by −0.3% and −4.1% in the plane and +1.9% along its normal", "values": {"valence_offset_eV": 0.03, "conduction_offset_eV": -0.05, "work_of_separation_J_per_m2": 0.61, "shortest_distance_across_A": 2.78, "interface_dipole_eV": 0.29, "alignment": "between types I and II, as the two valence edges are nearly level"}, "standard_errors": {}, "definitions": {"valence_offset_eV": "The film's valence edge less the substrate's.", "conduction_offset_eV": "The film's conduction edge less the substrate's.", "work_of_separation_J_per_m2": "The energy to part the interface into two relaxed slabs, with the film still strained.", "shortest_distance_across_A": "The shortest distance between an atom of the substrate and one of the film.", "interface_dipole_eV": "How far joining raises the film's levels against the substrate's, from where a common vacuum level puts them."}, "search": ["the learned potential PET-MAD, with D3's dispersion, relaxed 32 placings of 2 pairs of endings, and has a work of separation of 0.61 J/m² for this one", "BaTe₃ ends, before relaxing and in one cell of its face, in Te, BaTe at 1.6 Å", "CdTe(111)B is made neutral by a partly filled outer plane, and ends, before relaxing and in 4 cells of its face, in Te₃, Cd₄ at 0.9 Å"], "other_endings": ["in the same DFT with CdTe ending in Cd, Te₄ at 2.8 Å, which ranks 0.13 J/m² behind: valence offset +0.17 eV, conduction offset +0.09 eV, dipole −0.14 eV and work of separation 0.50 J/m², with a bare ionisation energy of 5.37 eV for CdTe and Te–Te nearest across (its joined cell's furthest atom, of Cd, moved 2.42 Å; less sure, for a rearranged joined cell, a rearranged bare slab and the start of a reaction or of mixing)"], "bonding": "shortest distance across 2.78 Å (Cd–Te, the film's atom first); contacts within 1.17 times their covalent radii and 0.7 Å of both atoms' shortest: Cd–Te 4.3 per nm² at 2.78–2.83 Å, Te–Te 1.4 per nm² at 2.79 Å, Te–Ba 4.3 per nm² at 3.53–4.07 Å", "structure": {"cell_A": [[-8.853, 0.0, 0.0], [-4.426, -7.971, 0.0], [0.0, 0.0, 60.48]], "symbols": "Te Ba Te Te Te Ba Te Te Te Ba Te Te Te Ba Te Te Te Ba Te Te Te Ba Te Te Te Ba Te Te Te Ba Te Te Te Ba Te Te Te Ba Te Te Te Ba Te Te Te Ba Te Te Te Cd Cd Cd Cd Te Te Te Te Cd Cd Cd Cd Te Te Te Te Cd Cd Cd Cd Te Te Te Te Cd Cd Cd Cd Te Te Te Te Cd Cd Cd Cd Te Te Te Te Cd Cd Cd Cd Te Te Te", "substrate_atoms": 48, "positions_from_the_learned_potential_A": [[-6.67, -5.99, 6.6], [-8.85, -4.0, 8.6], [-4.92, -7.63, 8.03], [-6.6, -1.4, 9.66], [-6.63, -5.61, 10.72], [-4.43, 0.0, 12.27], [-8.32, -3.99, 12.27], [-6.66, -2.38, 13.87], [-6.62, -6.37, 14.66], [-8.85, -3.99, 16.26], [-0.54, 0.0, 16.26], [-6.62, -1.6, 17.86], [-6.66, -5.59, 18.64], [-4.43, 0.0, 20.24], [-8.32, -3.99, 20.24], [-6.66, -2.38, 21.84], [-6.62, -6.37, 22.63], [-8.85, -3.99, 24.23], [-0.54, 0.0, 24.23], [-6.56, -1.62, 25.98], [-6.61, -5.66, 26.42], [-8.87, -7.33, 28.17], [-7.76, -3.84, 28.28], [-8.21, -2.37, 31.16], [-11.1, -5.99, 6.6], [-4.42, -4.0, 8.6], [-9.35, -7.63, 8.03], [-2.17, -1.4, 9.66], [-11.06, -5.61, 10.72], [0.0, 0.0, 12.27], [-3.89, -3.99, 12.27], [-2.23, -2.38, 13.87], [-11.05, -6.37, 14.66], [-4.43, -3.99, 16.26], [-4.96, 0.0, 16.26], [-2.2, -1.6, 17.86], [-11.08, -5.59, 18.64], [0.0, 0.0, 20.24], [-3.89, -3.99, 20.24], [-2.23, -2.38, 21.84], [-11.05, -6.37, 22.63], [-4.43, -3.99, 24.23], [-4.96, 0.0, 24.23], [-2.23, -1.63, 25.84], [-11.26, -5.62, 26.54], [-8.82, -0.11, 28.14], [-4.41, -4.21, 27.88], [-2.73, -2.18, 29.15], [-9.04, -0.61, 53.88], [-8.48, -2.49, 51.92], [-3.96, -2.91, 50.63], [-5.88, -7.09, 51.92], [-10.11, -6.64, 50.83], [-1.7, -1.46, 50.29], [-6.2, -1.37, 50.44], [-7.84, -5.17, 50.79], [-3.82, -5.62, 50.44], [-1.5, -1.35, 47.61], [-5.92, -1.35, 47.61], [-8.14, -5.34, 47.61], [-3.71, -5.34, 47.61], [-8.14, -7.95, 46.59], [-12.56, -7.95, 46.59], [-10.35, -3.97, 46.59], [-5.92, -3.97, 46.59], [-3.71, -0.03, 43.77], [-8.14, -0.03, 43.77], [-10.35, -4.01, 43.77], [-5.92, -4.01, 43.77], [-10.35, -6.62, 42.75], [-5.92, -6.62, 42.75], [-3.71, -2.64, 42.75], [-8.14, -2.64, 42.75], [-10.35, -6.67, 39.93], [-5.92, -6.67, 39.93], [-3.71, -2.68, 39.93], [-8.14, -2.68, 39.93], [-3.71, -5.3, 38.91], [-8.14, -5.3, 38.91], [-5.92, -1.31, 38.91], [-1.5, -1.31, 38.91], [-3.72, -5.21, 36.1], [-8.04, -5.21, 36.12], [-5.95, -1.3, 36.08], [-1.51, -1.29, 36.09], [-5.89, -3.87, 34.93], [-10.29, -3.91, 35.12], [-12.59, -7.84, 35.14], [-8.16, -7.84, 35.15], [-6.12, -4.0, 32.04], [-10.16, -4.01, 32.32], [-12.75, -7.78, 32.36], [-8.29, -7.69, 32.37], [-3.69, -2.53, 31.75], [-6.09, -6.59, 30.99], [-10.52, -6.53, 31.11]], "relaxed_positions_A": [[-6.67, -5.99, 6.6], [-8.85, -4.0, 8.6], [-4.92, -7.63, 8.03], [-6.6, -1.4, 9.66], [-6.63, -5.61, 10.72], [-4.43, 0.0, 12.27], [-8.32, -3.99, 12.27], [-6.66, -2.38, 13.87], [-6.62, -6.37, 14.66], [-8.85, -3.99, 16.26], [-0.54, 0.0, 16.26], [-6.62, -1.6, 17.86], [-6.66, -5.59, 18.64], [-4.43, 0.0, 20.24], [-8.32, -3.99, 20.24], [-6.66, -2.38, 21.84], [-6.62, -6.37, 22.63], [-8.85, -3.99, 24.23], [-0.54, 0.0, 24.23], [-6.57, -1.59, 25.97], [-6.64, -5.63, 26.43], [-8.86, -7.38, 28.13], [-7.75, -3.85, 28.32], [-8.2, -2.35, 31.2], [-11.1, -5.99, 6.6], [-4.42, -4.0, 8.6], [-9.35, -7.63, 8.03], [-2.17, -1.4, 9.66], [-11.06, -5.61, 10.72], [0.0, 0.0, 12.27], [-3.89, -3.99, 12.27], [-2.23, -2.38, 13.87], [-11.05, -6.37, 14.66], [-4.43, -3.99, 16.26], [-4.96, 0.0, 16.26], [-2.2, -1.6, 17.86], [-11.08, -5.59, 18.64], [0.0, 0.0, 20.24], [-3.89, -3.99, 20.24], [-2.23, -2.38, 21.84], [-11.05, -6.37, 22.63], [-4.43, -3.99, 24.23], [-4.96, 0.0, 24.23], [-2.22, -1.61, 25.84], [-11.25, -5.61, 26.54], [-8.82, -0.06, 28.12], [-4.39, -4.18, 27.88], [-2.72, -2.21, 29.19], [-9.05, -0.6, 53.9], [-8.49, -2.48, 51.94], [-3.97, -2.89, 50.65], [-5.89, -7.08, 51.94], [-10.12, -6.63, 50.85], [-1.71, -1.44, 50.31], [-6.21, -1.35, 50.46], [-7.85, -5.15, 50.81], [-3.83, -5.6, 50.46], [-1.51, -1.34, 47.63], [-5.93, -1.34, 47.63], [-8.15, -5.32, 47.63], [-3.72, -5.32, 47.63], [-8.15, -7.94, 46.61], [-12.57, -7.94, 46.61], [-10.36, -3.95, 46.61], [-5.93, -3.95, 46.61], [-3.72, -0.01, 43.79], [-8.15, -0.01, 43.79], [-10.36, -4.0, 43.79], [-5.93, -4.0, 43.79], [-10.36, -6.61, 42.77], [-5.93, -6.61, 42.77], [-3.72, -2.62, 42.77], [-8.15, -2.62, 42.77], [-10.36, -6.65, 39.95], [-5.93, -6.65, 39.95], [-3.72, -2.67, 39.95], [-8.15, -2.67, 39.95], [-3.72, -5.28, 38.93], [-8.15, -5.28, 38.93], [-5.93, -1.29, 38.93], [-1.51, -1.29, 38.93], [-3.72, -5.21, 36.11], [-8.03, -5.21, 36.14], [-5.94, -1.31, 36.09], [-1.51, -1.29, 36.1], [-5.89, -3.87, 34.94], [-10.29, -3.92, 35.14], [-12.59, -7.84, 35.15], [-8.16, -7.83, 35.16], [-6.12, -3.99, 32.02], [-10.14, -4.01, 32.33], [-12.76, -7.75, 32.38], [-8.32, -7.67, 32.37], [-3.68, -2.52, 31.79], [-6.11, -6.59, 31.01], [-10.55, -6.51, 31.1]], "largest_force_eV_per_A": 0.026}, "notes_on_the_results": {"warnings": ["CdTe's bare levels, and so the dipole, are those of its partly filled plane, and may be far from a real surface's. So may the line-up, where the crystals hardly bond.", "The joined cell has rearranged, moving an atom of Te in BaTe₃ by 2.1 Å, and another search could end elsewhere.", "The comparison with measurements ranked the pairs of endings by their works of separation less the learned potential's costs of cutting their faces, and wasn't repeated with this ranking."]}, "run_times": ["structure search with the learned potential PET-MAD and D3 (96 atoms): 248 s on 16 vCPUs (AMD EPYC).", "r²SCAN+rVV10 potentials and edges of a bulk crystal in our DFT code, 2 runs (2 to 8 atoms): 4 to 6 s each on 16 vCPUs (AMD EPYC).", "HSE06 band edges of a bulk crystal in our DFT code, 2 runs (2 to 8 atoms): 9 to 32 s each on 16 vCPUs (AMD EPYC, Intel Xeon).", "r²SCAN+rVV10 relaxation of a slab in our DFT code, 5 runs (48 to 96 atoms): 40 to 662 s each on 16 vCPUs (AMD EPYC, Intel Xeon).", "r²SCAN+rVV10 single point of a slab in our DFT code, 5 runs (48 to 96 atoms): 71 to 384 s each on 16 vCPUs (AMD EPYC, Intel Xeon).", "r²SCAN+rVV10 single points of two or three slabs that differ in their far faces, for the ranking, in our DFT code (48 to 56 atoms): 616 s on 16 vCPUs (Intel Xeon).", "HSE06 band edges of BaTe₃, at listed points and over the zone, in our DFT code (8 atoms): 19 s on 16 vCPUs (AMD EPYC).", "HSE06 band edges of CdTe, at listed points and over the zone, in our DFT code (2 atoms): 10 s on 16 vCPUs (AMD EPYC)."]}